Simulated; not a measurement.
{"series": "Single impacts of an atom at 5 eV on bare Ru(0001), along the normal, aimed at point 1 of an evenly scattered sequence", "what_changes": "the projectile", "about": "These values are gathered from the members' own records, and the series may have further members that aren't given here. A pair of members is compared in the methods that have both. The methods disagree on it if two put it in opposite orders, each by more than any stated margin, and it's otherwise too close to tell if one is within that margin. Signs are counted likewise. A percentage is null where the mean size is within the margin. Agreement between methods doesn't show that they're right.", "quantities": [{"quantity": "the share of its energy that the projectile takes away, in %", "methods_and_checks": ["Each value is from one trajectory of a neutral atom into a slab at rest, by Born–Oppenheimer dynamics in VASP in the functional that is named. It hasn't been checked against measurements. The periodic cells are small, which can change what leaves and the damage. Such cells were tested against much larger ones with Ar, on a learned potential. Where either cell lost an atom off its top, both lost as many in about 70%. The counts of broken bonds differed by 28% of their mean. Bonds are judged by distance."], "members": [{"member": "H", "note": "In r²SCAN: The H is reflected, and keeps 4.78 eV (95.6% of its energy). Nothing else leaves within 93 fs. No bond is left broken or new. The share leaves out the H's loss to the metal's electrons, which may well be the larger. Its own record lists a doubt.", "r²SCAN": 95.6}, {"member": "O", "note": "Nothing else leaves within 235 fs. No bond is left broken or new. Its own record lists a doubt."}, {"member": "F", "note": "In r²SCAN: The F hasn't left by the end, when it's 1.9 Å above the host's top, with 2.8 eV of kinetic energy. Nothing leaves within 623 fs. An atom was still fast at the end, so the slab wasn't relaxed. Its own record lists a doubt."}, {"member": "Cl", "note": "In r²SCAN: The Cl stays, and once relaxed lies 2.0 Å above the host's top, bonded to 3 Ru (2.50 to 2.51 Å). Nothing leaves within 395 fs. Once relaxed, the slab's remaining atoms are within 0.1 Å of their places, and no bond between them is broken or new. Its own record lists a doubt.", "r²SCAN": 0.0}]}, {"quantity": "the projectile's greatest depth beneath the host's highest atom, in Å", "methods_and_checks": ["Each value is from one trajectory of a neutral atom into a slab at rest, by Born–Oppenheimer dynamics in VASP in the functional that is named. It hasn't been checked against measurements."], "members": [{"member": "H", "note": "Its own record lists a doubt.", "r²SCAN": -0.6}, {"member": "O", "note": "Its own record lists a doubt.", "r²SCAN": -1.07}, {"member": "F", "note": "Its own record lists a doubt.", "r²SCAN": -1.16}, {"member": "Cl", "note": "Its own record lists a doubt.", "r²SCAN": -1.39}]}, {"quantity": "the greatest kinetic energy of any of the slab's atoms, in eV", "methods_and_checks": ["Each value is from one trajectory of a neutral atom into a slab at rest, by Born–Oppenheimer dynamics in VASP in the functional that is named. It hasn't been checked against measurements."], "members": [{"member": "H", "note": "Its own record lists a doubt.", "r²SCAN": 0.1}, {"member": "O", "note": "Its own record lists a doubt.", "r²SCAN": 1.98}, {"member": "F", "note": "Its own record lists a doubt.", "r²SCAN": 2.52}, {"member": "Cl", "note": "Its own record lists a doubt.", "r²SCAN": 3.16}]}, {"quantity": "the potential energy at the step with the greatest force on the projectile, in eV", "methods_and_checks": ["Single points in VASP on structures from one r²SCAN trajectory for each member, counted from the slab at rest and the projectile far away. All the methods share those structures, and what an impact leaves is partly chance, so their agreement doesn't make a jump between members a trend. No such energy has been checked against a measurement."], "members": [{"member": "H", "note": "Its own record lists a doubt.", "r²SCAN": 2.08, "r²SCAN+rVV10": 2.05, "PBEsol": 2.0, "RPBE": 2.41}, {"member": "O", "note": "Its own record lists a doubt.", "r²SCAN": 2.25, "r²SCAN+rVV10": 2.13, "PBEsol": 1.5, "RPBE": 2.85}, {"member": "F", "note": "Its own record lists a doubt.", "r²SCAN": 2.6, "r²SCAN+rVV10": 2.49, "PBEsol": 2.03, "RPBE": 3.25}, {"member": "Cl", "note": "Its own record lists a doubt.", "r²SCAN": 1.93, "r²SCAN+rVV10": 1.71, "PBEsol": 1.3, "RPBE": 2.67}], "agreement": {"margin": 0.2, "all methods": {"on_each_member's_sign": {"agree": 4, "disagree": 0}, "on_each_pair's_order": {"agree": 2, "disagree": 2, "too_close_to_tell": 2}}, "r²SCAN+rVV10 against r²SCAN": {"on_each_member's_sign": {"agree": 4, "disagree": 0}, "on_each_pair's_order": {"agree": 4, "disagree": 0, "too_close_to_tell": 2}, "mean_difference": -0.12, "mean_absolute_difference_as_percent_of_the_mean_size": 5.4, "mean_absolute_difference_in_changes_between_members_as_percent_of_their_mean_size": 26.6}, "PBEsol against r²SCAN": {"on_each_member's_sign": {"agree": 4, "disagree": 0}, "on_each_pair's_order": {"agree": 2, "disagree": 0, "too_close_to_tell": 4}, "mean_difference": -0.508, "mean_absolute_difference_as_percent_of_the_mean_size": 22.9, "mean_absolute_difference_in_changes_between_members_as_percent_of_their_mean_size": 95.0}, "RPBE against r²SCAN": {"on_each_member's_sign": {"agree": 4, "disagree": 0}, "on_each_pair's_order": {"agree": 3, "disagree": 0, "too_close_to_tell": 3}, "mean_difference": 0.58, "mean_absolute_difference_as_percent_of_the_mean_size": 26.2, "mean_absolute_difference_in_changes_between_members_as_percent_of_their_mean_size": 58.7}}}]}